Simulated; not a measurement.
{"material": "F-43m HfPdSn(100) on P2₁/c La₂SiO₅(010)", "family": "junctions of semiconductors and insulators", "design": {"substrate": "La2SiO5", "film": "HfPdSn", "fit": 1}, "method": "One abrupt interface between two stoichiometric slabs in vacuum, at 0 K, with the film strained to the substrate. Indices are on the axes of each space group's standard setting. Each crystal was relaxed beforehand in r²SCAN+rVV10 in VASP. The learned potential PET-MAD ranked its faces and endings, and with D3 chose the arrangement, and but for magnetic metals and some other magnets set the film's thinning and inner displacements and each slab's far face, which DFT holds as they are. r²SCAN+rVV10 in our DFT code (PAW, 480 eV, dipole correction) relaxed up to 6 Å on each side of the interface, and the same atoms of each slab alone, for up to three pairs of endings. The values are those of the pair with the highest work of separation less the cost of its two cuts, which is the potential's less what the bare slabs gain in DFT. Band edges are those of the unstrained bulk crystals in HSE06, plus any spin–orbit shift from r²SCAN in VASP, lined up by the atoms' potentials in each slab's middle, and followed to the interface along any field there.", "check_against_measurements": {"summary": "The valence offsets were compared with published measurements on 103 pairs, whatever face was measured, and the conduction offsets on 40, many of them derived from measured gaps. They were 0.91 and 0.93 eV off (root mean square). Half of the valence offsets were within 0.38 eV, but 19 missed by over 1 eV, and the worst by 3.9 eV. Sorted afterwards, those with a face that is said to be made neutral by a partly filled plane, or with a warning of a field, did no better than predicting no change, and those with a gap of over 6 eV were about 1.2 eV off. The work and the dipole are unchecked. About a fifth of the library was added after this comparison: most of its magnets, ordered alloys and semimetals, every crystal of over 24 atoms, and those with Pr, Nd or a noble gas.", "properties": {"valence offset": {"bar": "missed, with a mean error in a change of 0.92 eV, against a bar of 0.35 and 1.76 for predicting no change", "least_change_taken_as_resolved": "0.95 eV"}, "conduction offset": {"bar": "missed, with a mean error in a change of 0.70 eV, against a bar of 0.35 and 1.42 for predicting no change", "least_change_taken_as_resolved": "0.95 eV"}}}, "known_limit": "Our DFT code often warns that a k-mesh, which is shifted off Γ, lacks the crystal's symmetry. For 107 bulk crystals with that warning, the HSE06 gaps were within 0.1 eV of VASP's. Its effect on the slabs is untested.", "warnings": ["Only those faces of La₂SiO₅ that have small cells were tried, so it may have one of lower energy.", "Nothing tests how far the two crystals would react in time, or whether this interface could be grown. Other faces, endings or oxygen contents can give very different values."], "caution": "Some of these results are doubtful; see the notes after them.", "substrate": {"formula": "La2SiO5", "space_group": "P2_1/c", "lattice_lengths_A": [9.279, 7.502, 7.012], "face": "(010)", "cells_in_the_ending": 1, "outer_planes_before_relaxing": "O, La₂O₂ at 0.8 Å, SiO at 1.3 Å, O at 1.6 Å", "on_the_relaxed_bare_face": "each element's outermost atom lies at a depth of 0.0 Å for O, 0.9 Å for La and 1.2 Å for Si", "hse06_gap_eV": 6.24, "r2scan_rvv10_gap_without_spin_orbit_coupling_eV": 5.07, "spin_orbit_coupling_included": true, "bare_ionisation_energy_eV": 6.88, "bare_electron_affinity_eV": 0.63}, "film": {"formula": "HfPdSn", "space_group": "F-43m", "lattice_lengths_A": [6.301, 6.301, 6.301], "face": "(100)", "cells_in_the_ending": 2, "outer_planes_before_relaxing": "Pd, Hf₂Sn₂ at 1.6 Å", "on_the_relaxed_bare_face": "each element's outermost atom lies at a depth of 0.0 Å for Pd, 1.1 Å for Sn and 1.3 Å for Hf", "note": "The lattice lengths are the unstrained crystal's, and the bare levels the strained film's.", "hse06_gap_eV": 0.58, "r2scan_rvv10_gap_without_spin_orbit_coupling_eV": 0.48, "spin_orbit_coupling_included": true, "bare_ionisation_energy_eV": 4.45, "bare_electron_affinity_eV": 3.87}, "fit": "6 cells of HfPdSn(100) on 2 of La₂SiO₅(010), with [011] along [100], in 123.3 Å² and 286 atoms; the film is strained by +4.2% and −0.7% in the plane and −1.3% along its normal", "values": {"valence_offset_eV": 3.68, "conduction_offset_eV": -1.98, "work_of_separation_J_per_m2": 1.06, "shortest_distance_across_A": 2.03, "interface_dipole_eV": 1.26, "alignment": "straddling (type I), with the lower conduction edge in HfPdSn and the higher valence edge in HfPdSn"}, "standard_errors": {}, "definitions": {"valence_offset_eV": "The film's valence edge less the substrate's.", "conduction_offset_eV": "The film's conduction edge less the substrate's.", "work_of_separation_J_per_m2": "The energy to part the interface into two relaxed slabs, with the film still strained.", "shortest_distance_across_A": "The shortest distance between an atom of the substrate and one of the film.", "interface_dipole_eV": "How far joining raises the film's levels against the substrate's, from where a common vacuum level puts them."}, "search": ["the learned potential PET-MAD, with D3's dispersion, relaxed 32 placings, and has a work of separation of 1.19 J/m² for this one", "La₂SiO₅ ends, before relaxing and in one cell of its face, in O, La₂O₂ at 0.8 Å, SiO at 1.3 Å, O at 1.6 Å", "HfPdSn(100) is made neutral by a partly filled outer plane, and ends, before relaxing and in 2 cells of its face, in Pd, Hf₂Sn₂ at 1.6 Å"], "other_endings": [], "bonding": "shortest distance across 2.03 Å (Hf–O, the film's atom first); contacts within 1.17 times their covalent radii and 0.7 Å of both atoms' shortest: Hf–O 2.4 per nm² at 2.03–2.25 Å, Pd–La 2.4 per nm² at 3.01–3.37 Å, Sn–La 3.2 per nm² at 3.45–3.83 Å, Hf–La 2.4 per nm² at 3.65–3.97 Å", "structure": {"cell_A": [[-2.962, 8.794, 0.0], [-14.023, 0.0, 0.0], [0.0, 0.0, 53.76]], "symbols": "O La O O La Si O O O O Si La O O La O O La O O La Si O O O O Si La O O La O O La O O La Si O O O O Si La O O La O O La O O La Si O O O O Si La O O La O O La O O La Si O O O O Si La O O La O O La O O La Si O O O O Si La O O La O O La O O La Si O O O O Si La O O La O O La O O La Si O O O O Si La O O La O O La O O La Si O O O O Si La O O La O O La O O La Si O O O O Si La O O La O Pd Hf Sn Hf Sn Pd Pd Hf Sn Hf Sn Pd Pd Hf Sn Hf Sn Pd Pd Hf Sn Hf Sn Pd Pd Hf Sn Hf Sn Pd Pd Hf Sn Hf Sn Pd Pd Hf Sn Hf Sn Pd Pd Hf Sn Hf Sn Pd Pd Hf Sn Hf Sn Pd Pd Hf Sn Hf Sn Pd Pd Hf Sn Hf Sn Pd Pd Hf Sn Hf Sn Pd Pd Hf Sn Hf Sn Pd Pd Hf Sn Hf Sn Pd Pd Hf Sn Hf Sn Pd Pd Hf Sn Hf Sn Pd Pd Hf Sn Hf Sn Pd Pd Hf Sn Hf Sn Pd Pd Hf Sn Hf Sn Pd Pd Hf Sn Hf Sn Pd Pd Hf Sn Hf Sn Pd", "substrate_atoms": 160, "positions_from_the_learned_potential_A": [[-7.29, 3.74, 6.64], [-6.09, 5.48, 7.68], [-14.21, 1.08, 7.42], [-5.99, 7.81, 7.43], [-8.11, 8.63, 7.48], [-7.39, 2.65, 7.79], [-8.26, 6.3, 7.87], [-3.75, 5.42, 8.22], [-6.21, 3.13, 8.85], [-1.72, 2.62, 8.79], [-2.46, 6.11, 8.94], [-1.85, 0.14, 9.12], [-4.22, 0.94, 9.24], [-9.67, 7.7, 9.35], [-3.92, 3.39, 9.63], [-2.1, 5.21, 10.24], [-5.68, 5.25, 10.27], [-7.49, 3.4, 11.0], [-6.06, 7.77, 11.13], [-0.67, 1.0, 11.16], [-5.44, 0.08, 11.18], [-5.89, 6.2, 11.55], [-5.29, 2.57, 11.61], [-2.82, 3.19, 11.87], [-7.14, 5.59, 12.41], [-4.66, 6.22, 12.66], [-4.1, 2.63, 12.72], [-4.57, 8.69, 13.07], [-9.31, 7.8, 13.08], [-3.9, 1.05, 13.12], [-2.47, 5.37, 13.29], [-4.34, 3.58, 13.99], [-7.84, 3.58, 14.03], [-5.97, 5.37, 14.73], [-0.39, 1.05, 14.89], [-5.81, 7.8, 14.93], [-8.07, 8.69, 14.95], [-7.6, 2.63, 15.3], [-8.17, 6.22, 15.35], [-3.64, 5.59, 15.6], [-6.34, 3.2, 16.16], [-1.8, 2.58, 16.41], [-2.37, 6.17, 16.47], [-1.9, 0.1, 16.82], [-4.17, 0.99, 16.83], [-9.58, 7.74, 16.88], [-4.0, 3.42, 17.04], [-2.13, 5.21, 17.74], [-5.64, 5.21, 17.78], [-7.51, 3.42, 18.48], [-6.07, 7.74, 18.64], [-0.66, 0.99, 18.68], [-5.41, 0.1, 18.7], [-5.88, 6.17, 19.05], [-5.31, 2.58, 19.1], [-2.83, 3.2, 19.35], [-7.16, 5.61, 19.9], [-4.69, 6.21, 20.17], [-4.09, 2.59, 20.2], [-4.54, 8.71, 20.6], [-9.32, 7.78, 20.61], [-3.9, 1.02, 20.61], [-2.49, 5.35, 20.74], [-4.33, 3.52, 21.48], [-7.91, 3.56, 21.53], [-6.05, 5.4, 22.13], [-14.35, 1.17, 22.37], [-5.76, 7.84, 22.5], [-8.05, 8.72, 22.53], [-7.54, 2.62, 22.8], [-8.21, 6.34, 23.01], [-3.75, 5.55, 22.89], [-6.25, 3.32, 23.48], [-1.78, 2.61, 23.88], [-2.7, 6.25, 23.92], [-1.89, 0.2, 24.35], [-4.06, 1.02, 24.24], [-9.59, 7.67, 24.9], [-4.02, 3.27, 24.22], [-3.26, 5.56, 25.32], [-14.3, 3.74, 6.64], [-13.11, 5.48, 7.68], [-7.19, 1.08, 7.42], [-13.0, 7.81, 7.43], [-15.13, 8.63, 7.48], [-14.4, 2.65, 7.79], [-15.27, 6.3, 7.87], [-10.76, 5.42, 8.22], [-13.22, 3.13, 8.85], [-8.73, 2.62, 8.79], [-9.47, 6.11, 8.94], [-8.86, 0.14, 9.12], [-11.23, 0.94, 9.24], [-2.66, 7.7, 9.35], [-10.93, 3.39, 9.63], [-9.12, 5.21, 10.24], [-12.69, 5.25, 10.27], [-14.5, 3.4, 11.0], [-13.08, 7.77, 11.13], [-7.68, 1.0, 11.16], [-12.45, 0.08, 11.18], [-12.9, 6.2, 11.55], [-12.31, 2.57, 11.61], [-9.83, 3.19, 11.87], [-14.15, 5.59, 12.41], [-11.68, 6.22, 12.66], [-11.11, 2.63, 12.72], [-11.58, 8.69, 13.07], [-16.33, 7.8, 13.08], [-10.91, 1.05, 13.12], [-9.48, 5.37, 13.29], [-11.35, 3.58, 13.99], [-14.85, 3.58, 14.03], [-12.98, 5.37, 14.73], [-7.41, 1.05, 14.89], [-12.82, 7.8, 14.93], [-15.08, 8.69, 14.95], [-14.61, 2.63, 15.3], [-15.18, 6.22, 15.35], [-10.65, 5.59, 15.6], [-13.35, 3.2, 16.16], [-8.82, 2.58, 16.41], [-9.38, 6.17, 16.47], [-8.91, 0.1, 16.82], [-11.18, 0.99, 16.83], [-16.59, 7.74, 16.88], [-11.01, 3.42, 17.04], [-9.14, 5.21, 17.74], [-12.65, 5.21, 17.78], [-14.52, 3.42, 18.48], [-13.09, 7.74, 18.64], [-7.67, 0.99, 18.68], [-12.42, 0.1, 18.7], [-12.89, 6.17, 19.05], [-12.32, 2.58, 19.1], [-9.84, 3.2, 19.35], [-14.16, 5.62, 19.91], [-11.67, 6.21, 20.15], [-11.1, 2.62, 20.22], [-11.57, 8.71, 20.55], [-16.34, 7.74, 20.59], [-10.92, 1.06, 20.64], [-9.49, 5.4, 20.81], [-11.29, 3.6, 21.5], [-14.83, 3.66, 21.56], [-13.04, 5.37, 22.17], [-7.34, 1.03, 22.41], [-12.82, 7.72, 22.4], [-15.18, 8.63, 22.51], [-14.56, 2.73, 22.85], [-15.27, 6.07, 23.18], [-10.65, 5.65, 23.36], [-13.24, 3.37, 23.61], [-8.74, 2.47, 23.89], [-9.34, 6.18, 24.19], [-11.94, 8.79, 24.21], [-11.0, 0.99, 24.02], [-2.86, 7.83, 24.05], [-10.92, 3.22, 24.25], [-8.85, 5.01, 25.24], [-6.22, 5.09, 47.12], [-12.42, 2.93, 45.83], [-11.09, 5.68, 46.1], [-8.38, 4.34, 45.83], [-9.7, 1.57, 46.09], [-9.05, 6.56, 44.36], [-7.56, 2.17, 44.35], [-9.66, 1.44, 42.82], [-8.3, 4.37, 42.84], [-5.47, 2.89, 42.82], [-9.79, 8.76, 42.84], [-6.21, 5.1, 41.28], [-10.4, 3.63, 41.28], [-4.12, 5.83, 39.71], [-5.47, 2.9, 39.75], [-8.3, 4.36, 39.71], [-9.65, 1.43, 39.75], [-9.05, 6.56, 38.17], [-7.56, 2.16, 38.17], [-9.65, 1.43, 36.6], [-8.3, 4.36, 36.64], [-11.14, 5.83, 36.6], [-12.49, 2.9, 36.64], [-6.21, 5.1, 35.06], [-10.4, 3.63, 35.06], [-4.12, 5.83, 33.49], [-5.47, 2.9, 33.53], [-8.3, 4.36, 33.49], [-6.96, 7.29, 33.53], [-9.05, 6.56, 31.95], [-7.56, 2.16, 31.95], [-6.96, 7.28, 30.36], [-8.28, 4.38, 30.42], [-5.49, 2.9, 30.37], [-9.81, 8.75, 30.4], [-6.24, 5.09, 28.81], [-10.34, 3.67, 28.88], [-9.56, 8.46, 26.93], [-11.09, 5.88, 27.28], [-8.34, 4.54, 27.11], [-9.88, 1.38, 27.34], [-7.64, 2.04, 26.0], [-11.88, 8.02, 47.12], [-4.06, 5.86, 45.83], [-16.75, 8.61, 46.1], [-14.04, 7.27, 45.83], [-15.36, 4.51, 46.09], [-11.75, 0.7, 44.36], [-13.23, 5.1, 44.35], [-15.32, 4.37, 42.82], [-13.97, 7.3, 42.84], [-11.13, 5.83, 42.82], [-12.49, 2.9, 42.84], [-11.88, 8.03, 41.28], [-16.06, 6.56, 41.28], [-9.79, 8.76, 39.71], [-11.14, 5.83, 39.75], [-13.97, 7.29, 39.71], [-15.32, 4.36, 39.75], [-11.75, 0.7, 38.17], [-13.23, 5.1, 38.17], [-15.32, 4.36, 36.6], [-13.97, 7.29, 36.64], [-16.8, 8.76, 36.6], [-4.12, 5.83, 36.64], [-11.88, 8.03, 35.06], [-16.06, 6.56, 35.06], [-9.79, 8.76, 33.49], [-11.14, 5.83, 33.53], [-13.97, 7.29, 33.49], [-9.65, 1.43, 33.53], [-11.75, 0.7, 31.95], [-13.23, 5.1, 31.95], [-9.63, 1.43, 30.38], [-13.97, 7.29, 30.45], [-11.13, 5.84, 30.38], [-12.46, 2.9, 30.49], [-11.85, 8.03, 28.83], [-16.08, 6.53, 28.85], [-12.59, 3.2, 27.53], [-12.83, 0.36, 26.87], [-13.89, 7.0, 27.44], [-15.41, 4.23, 27.26], [-13.29, 5.03, 25.78], [-14.58, 2.16, 47.12], [-9.72, 8.79, 45.83], [-5.43, 2.75, 46.1], [-2.72, 1.4, 45.83], [-7.0, 7.44, 46.09], [-3.39, 3.63, 44.36], [-4.86, 8.03, 44.35], [-6.96, 7.3, 42.82], [-2.64, 1.43, 42.84], [-16.8, 8.76, 42.82], [-4.13, 5.83, 42.84], [-14.58, 2.16, 41.28], [-4.73, 0.7, 41.28], [-12.49, 2.9, 39.71], [-16.8, 8.76, 39.75], [-2.64, 1.43, 39.71], [-6.96, 7.29, 39.75], [-3.38, 3.63, 38.17], [-4.86, 8.03, 38.17], [-6.95, 7.29, 36.6], [-2.64, 1.43, 36.64], [-5.47, 2.9, 36.6], [-9.79, 8.76, 36.64], [-14.58, 2.16, 35.06], [-4.73, 0.7, 35.06], [-12.49, 2.9, 33.49], [-16.8, 8.76, 33.53], [-2.64, 1.43, 33.49], [-15.32, 4.36, 33.53], [-3.38, 3.63, 31.95], [-4.86, 8.03, 31.95], [-15.32, 4.36, 30.38], [-2.67, 1.42, 30.48], [-16.8, 8.72, 30.34], [-4.15, 5.82, 30.41], [-14.55, 2.12, 28.95], [-4.81, 0.66, 28.86], [-4.03, 5.64, 27.17], [-5.52, 2.91, 27.29], [-2.8, 1.68, 27.56], [-6.72, 7.36, 27.25], [-4.14, 8.34, 27.67]], "relaxed_positions_A": [[-7.29, 3.74, 6.64], [-6.09, 5.48, 7.68], [-14.21, 1.08, 7.42], [-5.99, 7.81, 7.43], [-8.11, 8.63, 7.48], [-7.39, 2.65, 7.79], [-8.26, 6.3, 7.87], [-3.75, 5.42, 8.22], [-6.21, 3.13, 8.85], [-1.72, 2.62, 8.79], [-2.46, 6.11, 8.94], [-1.85, 0.14, 9.12], [-4.22, 0.94, 9.24], [-9.67, 7.7, 9.35], [-3.92, 3.39, 9.63], [-2.1, 5.21, 10.24], [-5.68, 5.25, 10.27], [-7.49, 3.4, 11.0], [-6.06, 7.77, 11.13], [-0.67, 1.0, 11.16], [-5.44, 0.08, 11.18], [-5.89, 6.2, 11.55], [-5.29, 2.57, 11.61], [-2.82, 3.19, 11.87], [-7.14, 5.59, 12.41], [-4.66, 6.22, 12.66], [-4.1, 2.63, 12.72], [-4.57, 8.69, 13.07], [-9.31, 7.8, 13.08], [-3.9, 1.05, 13.12], [-2.47, 5.37, 13.29], [-4.34, 3.58, 13.99], [-7.84, 3.58, 14.03], [-5.97, 5.37, 14.73], [-0.39, 1.05, 14.89], [-5.81, 7.8, 14.93], [-8.07, 8.69, 14.95], [-7.6, 2.63, 15.3], [-8.17, 6.22, 15.35], [-3.64, 5.59, 15.6], [-6.34, 3.2, 16.16], [-1.8, 2.58, 16.41], [-2.37, 6.17, 16.47], [-1.9, 0.1, 16.82], [-4.17, 0.99, 16.83], [-9.58, 7.74, 16.88], [-4.0, 3.42, 17.04], [-2.13, 5.21, 17.74], [-5.64, 5.21, 17.78], [-7.51, 3.42, 18.48], [-6.07, 7.74, 18.64], [-0.66, 0.99, 18.68], [-5.41, 0.1, 18.7], [-5.88, 6.17, 19.05], [-5.31, 2.58, 19.1], [-2.83, 3.2, 19.35], [-7.17, 5.61, 19.89], [-4.68, 6.21, 20.17], [-4.09, 2.58, 20.21], [-4.54, 8.7, 20.62], [-9.32, 7.78, 20.6], [-3.9, 1.01, 20.62], [-2.49, 5.33, 20.76], [-4.32, 3.51, 21.48], [-7.87, 3.57, 21.47], [-6.06, 5.4, 22.12], [-14.32, 1.19, 22.36], [-5.77, 7.83, 22.5], [-8.05, 8.7, 22.56], [-7.54, 2.64, 22.76], [-8.22, 6.32, 23.02], [-3.76, 5.52, 22.88], [-6.28, 3.36, 23.49], [-1.8, 2.63, 23.84], [-2.71, 6.24, 23.91], [-1.87, 0.24, 24.34], [-4.04, 1.04, 24.25], [-9.61, 7.65, 24.91], [-4.03, 3.28, 24.19], [-3.25, 5.56, 25.31], [-14.3, 3.74, 6.64], [-13.11, 5.48, 7.68], [-7.19, 1.08, 7.42], [-13.0, 7.81, 7.43], [-15.13, 8.63, 7.48], [-14.4, 2.65, 7.79], [-15.27, 6.3, 7.87], [-10.76, 5.42, 8.22], [-13.22, 3.13, 8.85], [-8.73, 2.62, 8.79], [-9.47, 6.11, 8.94], [-8.86, 0.14, 9.12], [-11.23, 0.94, 9.24], [-2.66, 7.7, 9.35], [-10.93, 3.39, 9.63], [-9.12, 5.21, 10.24], [-12.69, 5.25, 10.27], [-14.5, 3.4, 11.0], [-13.08, 7.77, 11.13], [-7.68, 1.0, 11.16], [-12.45, 0.08, 11.18], [-12.9, 6.2, 11.55], [-12.31, 2.57, 11.61], [-9.83, 3.19, 11.87], [-14.15, 5.59, 12.41], [-11.68, 6.22, 12.66], [-11.11, 2.63, 12.72], [-11.58, 8.69, 13.07], [-16.33, 7.8, 13.08], [-10.91, 1.05, 13.12], [-9.48, 5.37, 13.29], [-11.35, 3.58, 13.99], [-14.85, 3.58, 14.03], [-12.98, 5.37, 14.73], [-7.41, 1.05, 14.89], [-12.82, 7.8, 14.93], [-15.08, 8.69, 14.95], [-14.61, 2.63, 15.3], [-15.18, 6.22, 15.35], [-10.65, 5.59, 15.6], [-13.35, 3.2, 16.16], [-8.82, 2.58, 16.41], [-9.38, 6.17, 16.47], [-8.91, 0.1, 16.82], [-11.18, 0.99, 16.83], [-16.59, 7.74, 16.88], [-11.01, 3.42, 17.04], [-9.14, 5.21, 17.74], [-12.65, 5.21, 17.78], [-14.52, 3.42, 18.48], [-13.09, 7.74, 18.64], [-7.67, 0.99, 18.68], [-12.42, 0.1, 18.7], [-12.89, 6.17, 19.05], [-12.32, 2.58, 19.1], [-9.84, 3.2, 19.35], [-14.16, 5.62, 19.9], [-11.67, 6.22, 20.15], [-11.1, 2.62, 20.22], [-11.57, 8.72, 20.56], [-16.34, 7.75, 20.57], [-10.92, 1.05, 20.64], [-9.5, 5.4, 20.83], [-11.29, 3.61, 21.5], [-14.81, 3.66, 21.51], [-13.04, 5.38, 22.17], [-7.3, 1.04, 22.38], [-12.82, 7.74, 22.42], [-15.16, 8.62, 22.52], [-14.55, 2.74, 22.83], [-15.28, 6.06, 23.18], [-10.67, 5.65, 23.34], [-13.27, 3.42, 23.61], [-8.78, 2.47, 23.8], [-9.37, 6.16, 24.19], [-11.93, 8.83, 24.23], [-11.01, 1.01, 24.03], [-2.91, 7.82, 23.96], [-10.92, 3.23, 24.27], [-8.93, 4.97, 25.23], [-6.23, 5.04, 47.14], [-12.43, 2.87, 45.85], [-11.1, 5.63, 46.11], [-8.39, 4.28, 45.85], [-9.71, 1.52, 46.11], [-9.06, 6.51, 44.37], [-7.58, 2.11, 44.37], [-9.67, 1.38, 42.83], [-8.32, 4.31, 42.85], [-5.48, 2.84, 42.83], [-9.8, 8.71, 42.85], [-6.23, 5.04, 41.29], [-10.41, 3.58, 41.29], [-4.14, 5.78, 39.72], [-5.49, 2.84, 39.77], [-8.32, 4.31, 39.72], [-9.67, 1.38, 39.77], [-9.06, 6.51, 38.18], [-7.58, 2.11, 38.18], [-9.67, 1.38, 36.62], [-8.32, 4.31, 36.66], [-11.15, 5.78, 36.62], [-12.5, 2.84, 36.66], [-6.23, 5.04, 35.07], [-10.41, 3.58, 35.07], [-4.14, 5.78, 33.51], [-5.49, 2.84, 33.55], [-8.32, 4.31, 33.51], [-6.97, 7.24, 33.55], [-9.06, 6.51, 31.97], [-7.58, 2.11, 31.97], [-6.98, 7.21, 30.37], [-8.29, 4.32, 30.42], [-5.5, 2.86, 30.38], [-9.81, 8.7, 30.42], [-6.24, 5.07, 28.8], [-10.37, 3.62, 28.86], [-9.55, 8.41, 27.03], [-11.1, 5.81, 27.31], [-8.38, 4.53, 27.13], [-9.85, 1.32, 27.41], [-7.66, 2.0, 26.09], [-11.89, 7.97, 47.14], [-4.07, 5.8, 45.85], [-16.77, 8.56, 46.11], [-14.05, 7.21, 45.85], [-15.38, 4.45, 46.11], [-11.76, 0.65, 44.37], [-13.24, 5.04, 44.37], [-15.33, 4.31, 42.83], [-13.98, 7.24, 42.85], [-11.15, 5.77, 42.83], [-12.5, 2.84, 42.85], [-11.89, 7.97, 41.29], [-16.07, 6.51, 41.29], [-9.8, 8.71, 39.72], [-11.15, 5.78, 39.77], [-13.98, 7.24, 39.72], [-15.33, 4.31, 39.77], [-11.76, 0.65, 38.18], [-13.24, 5.04, 38.18], [-15.33, 4.31, 36.62], [-13.98, 7.24, 36.66], [-16.81, 8.71, 36.62], [-4.14, 5.78, 36.66], [-11.89, 7.97, 35.07], [-16.07, 6.51, 35.07], [-9.8, 8.71, 33.51], [-11.15, 5.78, 33.55], [-13.98, 7.24, 33.51], [-9.67, 1.38, 33.55], [-11.76, 0.65, 31.97], [-13.24, 5.04, 31.97], [-9.65, 1.38, 30.4], [-13.97, 7.26, 30.46], [-11.14, 5.78, 30.41], [-12.46, 2.84, 30.5], [-11.84, 7.96, 28.84], [-16.08, 6.49, 28.86], [-12.63, 3.07, 27.53], [-12.58, 0.34, 26.48], [-13.91, 6.92, 27.44], [-15.42, 4.19, 27.3], [-13.3, 4.93, 25.78], [-14.59, 2.11, 47.14], [-9.73, 8.74, 45.85], [-5.44, 2.7, 46.11], [-2.73, 1.35, 45.85], [-7.01, 7.38, 46.11], [-3.4, 3.58, 44.37], [-4.88, 7.97, 44.37], [-6.97, 7.25, 42.83], [-2.65, 1.38, 42.85], [-16.81, 8.7, 42.83], [-4.14, 5.78, 42.85], [-14.59, 2.11, 41.29], [-4.75, 0.65, 41.29], [-12.5, 2.84, 39.72], [-16.81, 8.71, 39.77], [-2.66, 1.38, 39.72], [-6.97, 7.24, 39.77], [-3.4, 3.58, 38.18], [-4.88, 7.97, 38.18], [-6.97, 7.24, 36.62], [-2.66, 1.38, 36.66], [-5.49, 2.84, 36.62], [-9.8, 8.71, 36.66], [-14.59, 2.11, 35.07], [-4.75, 0.65, 35.07], [-12.5, 2.84, 33.51], [-16.81, 8.71, 33.55], [-2.66, 1.38, 33.51], [-15.33, 4.31, 33.55], [-3.4, 3.58, 31.97], [-4.88, 7.97, 31.97], [-15.34, 4.34, 30.43], [-2.7, 1.36, 30.53], [-16.81, 8.68, 30.29], [-4.16, 5.76, 30.43], [-14.6, 2.12, 29.0], [-4.79, 0.59, 28.88], [-3.99, 5.65, 27.2], [-5.49, 2.86, 27.29], [-2.77, 1.64, 27.59], [-6.61, 7.37, 27.23], [-3.92, 8.42, 27.53]], "largest_force_eV_per_A": 0.019}, "notes_on_the_results": {"warnings": ["Alone, the slab of HfPdSn has states deep in its gap, as a face that isn't fully reconstructed does. Its bare levels, the dipole and the work may therefore be far from a real surface's, and so may the line-up where the crystals hardly bond.", "The joined cell has next to no gap in r²SCAN, so the offsets depend on how the states there are filled.", "The joined cell has rearranged, moving an atom of Pd in HfPdSn by 2.1 Å, and another search could end elsewhere."]}, "run_times": ["structure search with the learned potential PET-MAD and D3 (286 atoms): 637 s on 16 vCPUs (Intel Xeon).", "r²SCAN+rVV10 potentials and edges of a bulk crystal in our DFT code, 2 runs (3 to 32 atoms): 12 to 19 s each on 16 vCPUs (Intel Xeon).", "HSE06 band edges of a bulk crystal in our DFT code (32 atoms): 12 s on 60 vCPUs (AMD EPYC).", "HSE06 band edges of a bulk crystal in our DFT code (3 atoms): 8 s on 16 vCPUs (AMD EPYC).", "r²SCAN+rVV10 relaxation of a slab in our DFT code, 3 runs (126 to 286 atoms): 175 to 3,826 s each on 16 vCPUs (AMD EPYC).", "r²SCAN+rVV10 single point of a slab in our DFT code (286 atoms): 896 s on 60 vCPUs (AMD EPYC).", "r²SCAN+rVV10 single point of a slab in our DFT code, 2 runs (126 to 160 atoms): 134 to 259 s each on 16 vCPUs (AMD EPYC)."]}